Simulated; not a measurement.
{"film": "amorphous In–Sn oxide (In:Sn = 9:1)", "defect": "an oxygen vacancy", "series": "Oxygen vacancies in amorphous In–Sn oxide (In:Sn = 9:1), from site to site", "method": "Plane-wave PAW DFT in our DFT code, at the one k-point (¼, ¼, ¼) and at the film's own fixed lattice. r²SCAN found the structures, with the middle of a smooth cutoff at 330 eV in the searches and then at 540 eV. HSE06, DD-PBE0 and HISS are single points at those structures, at 510 eV. DD-PBE0 has 1/ε∞ = 0.242 of exact exchange, by the film's calculated ε∞, and HISS is a double range-separated hybrid. An even number of electrons was relaxed without spin, and then tested for a lower magnetic state in r²SCAN, but in the hybrids only at saddles with a narrow gap. \"HSE06, relaxed\" is no single point, but has each structure converged again in HSE06. At each charge DFT relaxed starting structures about the site, and for a full shell that stayed there a learned potential proposed more. The lowest form at the site was taken, which needn't be the lowest in the cell. Where hops were searched, it then settled, step by step, into any lower minimum that it reaches with its electrons kept, either over less than 0.2 eV or, if that minimum is no hop away, by a way no higher than its lowest hop. Values are for the settled form unless they say otherwise. A vacancy lies at that O site of the perfect film which is left over when all O are matched to those by the least movement, so it can move while trapped electrons stay on some of the same metals. An ionised one often settles at another site, and its main level then includes that move. Annealing, which wasn't done, would let an ionised one find lower sites and the glass close up further about it, and so raise its levels. Where no other start held two electrons, some moved metals or an O by 1 to 3 Å to make room for them, and how fast such a form arises is unknown. A hop moves an O or H by over 1.5 Å to another site, or changes what an H is bonded to. It keeps any trapped electrons at every minimum and saddle on its way, and in r²SCAN has a barrier back of at least 0.15 eV. Its barrier is r²SCAN's highest saddle over the start, with no zero-point energy or correction for images. Where it has several, those within 0.1 eV of that one were tested too, and some lower ones, as where its prefactor is large. Its rate adds the waiting time over any of them that lengthens the wait by a quarter or more in some method. An untested one may still be the slowest. A rate is along that one way, and counts no time in any minimum but the start. A hop's end may fall further. A single hop may be undone, so these aren't the activation energies of diffusion. Climbing-image nudged elastic bands (NEBs) ran towards the likeliest neighbouring minima. A saddle was sought at each hump, and any that converged was relaxed down both sides, until saddles, or NEBs with no hump, joined the two ends, or a few rounds had run. The lowest hops found are given, with each sort of end in turn. Rates are from harmonic transition-state theory with quantum modes and no thermal expansion, times Skodje and Truhlar's tunnelling factor for a parabolic barrier. A prefactor is one saddle's rate divided by exp(−barrier/kT), so it includes the zero-point energy, which the barrier leaves out. Every method's rate has r²SCAN's prefactor, in which any other mode within 15 cm⁻¹ of zero counts as 15. The modes are the whole cell's, at the lower cutoff. Structures and charges are r²SCAN's. A metal counts as bonded to O and to H within 2.65 and 2.45 Å for In and 2.6 and 2.35 Å for Sn. A bond to O is broken or made if it passes that by 0.15 Å on both sides. Coordinates are in Å from the O, the vacant site, the H or the middle of two H.", "film's_making": "The film is modelled by 6 cubic and periodic cells of 153 atoms, with no surface and no hydrogen of their own. They're fully oxidised (In at +3, Sn at +4), so no cation dopes them, and they have no carriers. A learned potential cooled each from a melt, at 30 K/ps from 1,900 to 700 K, at no pressure. Its cations began mixed at random, and cells so small can't show whether they would separate. 6 more of this film's cells were dropped for beginning to crystallise. r²SCAN relaxed the cells to zero pressure, though a cube keeps a shear stress, mostly of 1 to 2 GPa, and aged them: it put a vacancy (neutral, and +2) or a proton at each O, or a hydride beside each metal atom, relaxed, undid that and relaxed again, and kept forms that were over 0.04 eV lower with no O–O or metal–metal bond. A wider search can still find lower ones. A sputtered or ALD film isn't made so, and its structure may differ.", "known_errors": "A random sample of defects was repeated, across some tens of amorphous oxides of In or Sn with various other cations. At the same structures, 55 r²SCAN barriers differed in VASP by 0.04 eV (root mean square; 5% of their mean). Against the RPA at the same structures, 227 barriers differed by 14% of their mean in r²SCAN, 8% in HSE06, 7% in DD-PBE0 and 18% in HISS (root mean squares). On average r²SCAN's were 7% lower, and HISS's 7% higher. The following tests are of the same methods in amorphous In–Ga–Zn oxides, and not in this film. At 34 sites r²SCAN's search was repeated with twice the effort and another seed. Of their 50 lowest barriers, 37 stayed within 0.05 eV. The rest moved by a median of 24%, and three several-fold, mostly as the defect began in another form. At the full cutoff and with opposite finite differences, 12 hops' r²SCAN prefactors moved by 0.08 of a decade (root mean square; 20%), but the harmonic approximation itself wasn't tested. Converged again in cells eight times as large, in r²SCAN at the lower cutoff, 61 barriers moved by 0.10 eV (root mean square; 12% of their mean), and most where the defect rearranges the film widely. Nine more had saddles whose filled level lay over r²SCAN's conduction edge or within 0.3 eV of it, and at least four of those ionised. Even with their electrons kept at the defect, the nine fell by 25% on average (17% in HSE06 at those structures), and two by over 75%. ", "lab_check": "Nothing that this method gives for defects in this film has been checked against measurements. Against six measured amorphous oxides with Sn or Mg, HSE06's gaps were on average 31% too narrow, and HISS's and DD-PBE0's 12 and 15% off (root mean squares). What follows is of the same method in oxides of In, Ga and Zn alone. We found no measured barrier or rate that is known to be this defect's, so these values are unchecked. Models of films' anneals and transistors' drift that were built on like calculations have missed their tests against measurements.", "cell": {"atoms": "In54 Sn6 O93", "side_Å": 12.61, "film's_density_g/cm³": 6.94}, "site": "cell 4, site 76 (In3), an O that was chosen at random, apart from its cell's others, but its defect then led to a lower form of the cell, in which it needn't be a typical one", "charges": [{"charge": "+2", "start": {"vacant_O_site_in_the_perfect_film,_which_isn't_the_chosen_one": {"its_metals_(and_how_many_O_each_has)": "Sn at 2.12 Å (6 O), In at 2.25 Å (6 O), In at 2.29 Å (5 O), In at 2.33 Å (6 O)", "Bader_charge_e": -1.31, "electron's_potential_energy_over_the_mean_at_O_eV": 0.02}}, "search": "31 relaxations at neighbouring places, 69 NEBs and 63 saddles", "hops": [{"hop": "the vacancy moves", "saddles_on_the_way": 1, "film's_change": {"furthest_move": "O by 2.27 Å", "move_over_0.5_Å": "9 O and 1 In", "bonds_broken": "9 In–O", "bonds_made": "11 In–O"}, "saddle": {"its_unstable_mode_moves_most": "O", "moving_O's_metals": "Sn at 2.08 Å (6 O), In at 2.22 Å (5 O), In at 2.28 Å (6 O)", "atoms_within_3.5_Å_of_the_moving_O_xyz": "O 0.00 0.00 0.00; Sn -0.35 0.48 -2.00; In 0.86 1.30 1.58; In -0.52 -2.21 -0.22; O -0.29 -1.61 -2.27; In 2.47 -0.95 -1.01; O 1.67 0.39 -2.28; In -2.35 1.42 0.76; O -2.26 1.01 -1.46; O -0.68 2.54 1.20; O 1.62 -0.43 2.44; O -1.30 -2.06 1.74; O 1.61 -2.59 -0.19; O 0.13 2.47 -1.79", "imaginary_wavenumber_cm⁻¹": 80}, "end": {"metals_about_the_emptied_site": "In2Sn"}, "end_over_the_start_eV": {"r²SCAN": -0.16, "HSE06": -0.06, "DD-PBE0": -0.07, "HISS": -0.01, "HSE06, relaxed": -0.05}, "barrier_eV": {"r²SCAN": 0.4, "HSE06": 0.5, "DD-PBE0": 0.5, "HISS": 0.57}, "barrier's_range_across_methods": {"eV": 0.17, "percent_of_their_mean": 34}, "zero-point_change_eV": -0.02, "rates": {"100 °C": {"prefactor_THz": 19.0, "log10_of_the_rate_per_second": {"r²SCAN": 7.8, "HSE06": 6.5, "DD-PBE0": 6.5, "HISS": 5.5}, "range_in_decades": 2.3}, "250 °C": {"prefactor_THz": 18.0, "log10_of_the_rate_per_second": {"r²SCAN": 9.4, "HSE06": 8.4, "DD-PBE0": 8.4, "HISS": 7.7}, "range_in_decades": 1.6}, "400 °C": {"prefactor_THz": 18.0, "log10_of_the_rate_per_second": {"r²SCAN": 10.2, "HSE06": 9.5, "DD-PBE0": 9.5, "HISS": 8.9}, "range_in_decades": 1.3}}, "notes": ["At the saddle, relaxing in HSE06 led to another structure, with a move of 0.6 Å, so that has no value."]}, {"hop": "the vacancy moves", "saddles_on_the_way": 1, "film's_change": {"furthest_move": "O by 1.89 Å", "move_over_0.5_Å": "9 O and 3 In", "bonds_broken": "8 In–O and 1 Sn–O", "bonds_made": "8 In–O and 1 Sn–O"}, "saddle": {"its_unstable_mode_moves_most": "O", "moving_O's_metals": "In at 2.07 Å (5 O), In at 2.08 Å (5 O), In at 2.14 Å (6 O)", "atoms_within_3.5_Å_of_the_moving_O_xyz": "O 0.00 0.00 0.00; In 0.67 -1.39 -1.39; In -0.30 2.06 0.11; In -0.75 -0.71 1.88; O -1.52 1.41 1.67; O 2.52 -0.01 -1.06; Sn 2.59 -0.05 0.97; O 1.27 0.02 2.47; O -0.52 -2.72 -0.32; O -0.71 -0.98 -2.90; O -1.34 2.37 -1.72; In -2.25 0.26 -2.29; O -2.89 -0.69 1.26; O 1.40 2.87 -0.77; O 2.55 -2.12 0.89", "imaginary_wavenumber_cm⁻¹": 99}, "end": {"metals_about_the_emptied_site": "In4"}, "end_over_the_start_eV": {"r²SCAN": -0.09, "HSE06": -0.04, "DD-PBE0": -0.05, "HISS": -0.05, "HSE06, relaxed": -0.04}, "barrier_eV": {"r²SCAN": 0.65, "HSE06": 0.58, "DD-PBE0": 0.59, "HISS": 0.47, "HSE06, relaxed": 0.62}, "barrier's_range_across_methods": {"eV": 0.18, "percent_of_their_mean": 31}, "zero-point_change_eV": 0.02, "rates": {"100 °C": {"prefactor_THz": 3.9, "log10_of_the_rate_per_second": {"r²SCAN": 3.8, "HSE06": 4.7, "DD-PBE0": 4.6, "HISS": 6.2, "HSE06, relaxed": 4.3}, "range_in_decades": 2.4}, "250 °C": {"prefactor_THz": 4.6, "log10_of_the_rate_per_second": {"r²SCAN": 6.4, "HSE06": 7.0, "DD-PBE0": 7.0, "HISS": 8.1, "HSE06, relaxed": 6.7}, "range_in_decades": 1.7}, "400 °C": {"prefactor_THz": 5.0, "log10_of_the_rate_per_second": {"r²SCAN": 7.8, "HSE06": 8.3, "DD-PBE0": 8.3, "HISS": 9.1, "HSE06, relaxed": 8.1}, "range_in_decades": 1.3}}}, {"hop": "the vacancy moves", "saddles_on_the_way": 2, "film's_change": {"furthest_move": "O by 2.87 Å", "move_over_0.5_Å": "10 O and 3 In", "bonds_broken": "17 In–O", "bonds_made": "14 In–O"}, "saddle": {"its_unstable_mode_moves_most": "O", "moving_O's_metals": "In at 2.06 Å (5 O), In at 2.15 Å (6 O), In at 2.32 Å (6 O)", "atoms_within_3.5_Å_of_the_moving_O_xyz": "O 0.00 0.00 0.00; In -1.28 -0.43 1.55; In 0.71 -1.37 -1.49; In -0.54 2.24 0.22; O -2.29 1.28 -0.78; O -1.01 1.66 2.22; O 2.04 -2.20 0.11; In -2.38 -0.58 -1.82; O 1.48 2.41 1.27; O 1.66 0.09 -2.68; In 2.64 0.72 1.60; O -0.87 -2.50 1.87; O -0.92 -1.49 -2.92; O 0.55 3.10 -1.31", "imaginary_wavenumber_cm⁻¹": 52}, "end": {"metals_about_the_emptied_site": "In4"}, "end_over_the_start_eV": {"r²SCAN": 0.97, "HSE06": 1.01, "DD-PBE0": 1.01, "HISS": 1.05, "HSE06, relaxed": 1.03}, "barrier_eV": {"r²SCAN": 1.13, "HSE06": 1.23, "DD-PBE0": 1.22, "HISS": 1.33}, "barrier's_range_across_methods": {"eV": 0.2, "percent_of_their_mean": 16}, "zero-point_change_eV": -0.03, "rates": {"100 °C": {"prefactor_THz": 15.0, "log10_of_the_rate_per_second": {"r²SCAN": -2.1, "HSE06": -3.4, "DD-PBE0": -3.4, "HISS": -4.8}, "range_in_decades": 2.7}, "250 °C": {"prefactor_THz": 14.0, "log10_of_the_rate_per_second": {"r²SCAN": 2.3, "HSE06": 1.3, "DD-PBE0": 1.4, "HISS": 0.3}, "range_in_decades": 1.9}, "400 °C": {"prefactor_THz": 14.0, "log10_of_the_rate_per_second": {"r²SCAN": 4.7, "HSE06": 3.9, "DD-PBE0": 4.0, "HISS": 3.2}, "range_in_decades": 1.5}}, "notes": ["At the saddle, a run in relaxed HSE06 failed."]}]}, {"charge": "0", "start": {"vacant_O_site_in_the_perfect_film": {"its_metals_(and_how_many_O_each_has)": "In at 2.06 Å (6 O), In at 2.07 Å (6 O), In at 2.12 Å (5 O)", "Bader_charge_e": -1.29, "electron's_potential_energy_over_the_mean_at_O_eV": 0.4}, "trapped_electrons": {"of_the_highest_filled_level": "Sn with 4 O has 23% (and gains 0.82 e), In with 5 O has 7% (and gains 0.25 e)", "closest_of_those_metals": "Sn–In at 2.99 Å, against 3.83 in the perfect film"}}, "search": "14 relaxations at neighbouring places, 9 NEBs and 12 saddles", "ionising": "It can give electrons to the conduction band. In r²SCAN the lowest such way found has its top 0.02 eV over the start. That is only an upper bound, and has no rate, since the band lies well over its true edge at this k-point.", "hops": "None with a converged saddle and its electrons trapped all the way was found within about 3.5 eV, which doesn't show that there is none.", "notes": ["The search went on past any minimum in which its electrons stayed on the same two metals, or in the same lone pair of a Sn, Sb or Ge, and counted that as its own site."]}], "note_on_the_runs": "A run of rough relaxations has up to four, with the time of all and the steps of the longest.", "run_times": ["rough r²SCAN relaxations of a search, in our DFT code, 21 runs (152 atoms): 119 to 1,732 s each on 4 vCPUs (AMD EPYC, Intel Xeon).", "rough r²SCAN bands, with their saddles and descents, in our DFT code, 100 runs (152 atoms): 119 to 4,419 s each on 4 vCPUs (AMD EPYC, Intel Xeon).", "r²SCAN saddle search and single point, in our DFT code, 4 runs (152 atoms): 488 to 899 s each on 8 vCPUs (Intel Xeon).", "single points in HSE06, DD-PBE0, HISS, with the search for lower states, in our DFT code, 6 runs (152 atoms): 34 to 72 s each on one H100.", "HSE06 saddle search and single point, in our DFT code, 2 runs (152 atoms): 36 to 50 s each on one H100.", "r²SCAN relaxation and single point, in our DFT code, 3 runs (152 atoms): 419 to 474 s each on 8 vCPUs (Intel Xeon).", "HSE06 relaxation and single point, in our DFT code, 3 runs (152 atoms): 22 s each on one H100.", "the whole cell's rough r²SCAN force constants, by finite differences, in our DFT code (152 atoms): 170 s on one H100.", "the whole cell's rough r²SCAN force constants, by finite differences, in our DFT code, 3 runs (152 atoms): 2,596 to 3,291 s each on 16 vCPUs (AMD EPYC, Intel Xeon)."]}